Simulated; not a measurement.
{"formula": "Mn7B3", "space_group": "P6_3mc", "property": "magnetic ground state among collinear orders", "method": {"name": "r²SCAN", "program": "dft", "known_error": "On metals of V to Ni other than oxides and halides in our tests, it told rightly whether a magnet has a net moment or is an antiferromagnet in 82 of 96, made strong magnets' net moments 14% too large on average, and gave moments to 13 of 22 that have no magnetic order. Its competing phases and elements may have used any of our builds. Put on one zero, their energies agreed within 0.13 meV per atom in nine of ten, but about one magnetic run in fifty ended in another state."}, "notes": ["The moments are spins alone, and a site's is that within a sphere whose radius is about 0.4 of its atom's shortest bond.", "A label such as Mn1 counts that element's sites, in the structure's order.", "Moments that are too large can reverse the polarisation's sign, as they do in iron.", "In our tests r²SCAN made most magnetic metals' net moments too large, a few by over half. A weak moment can be several times too large, and even a large one may not be real."], "caution": "Some of these results are doubtful; see the notes after them.", "values": {"magnetic_order": "ferrimagnetic", "kind_of_order_is_decided_in_this_method": true, "net_moment_μB_per_formula_unit": 7.29, "magnetisation_T": 0.81, "site_moments_μB": {"Mn1": [2.77, -2.81], "Mn2": [2.76, 2.51], "Mn3": [2.49, -2.87], "B": [-0.09, -0.24]}, "spin_polarisation_at_fermi_level_percent": -17, "list_of_orders": [{"order": "the ground state's order (spins opposed in all of the Mn3–Mn3 pairs at 2.45 Å, half of the Mn2–Mn3 pairs at 2.58 Å and all of the Mn1–Mn3 pairs at 2.65 Å)", "energy_meV_per_magnetic_atom": -118}, {"order": "spins opposed in all of the Mn3–Mn3 pairs at 2.45 Å, all of the Mn2–Mn3 pairs at 2.58 Å and all of the Mn1–Mn3 pairs at 2.65 Å", "energy_meV_per_magnetic_atom": -64}, {"order": "spins opposed in all of the Mn3–Mn3 pairs at 2.45 Å, none of the Mn2–Mn3 pairs at 2.58 Å and all of the Mn1–Mn3 pairs at 2.65 Å", "energy_meV_per_magnetic_atom": -62}, {"order": "parallel spins", "energy_meV_per_magnetic_atom": 0}]}, "structure": {"cell": {"a": 7.388, "c": 4.427}, "sites": [["Mn", "2b", "1/3", "2/3", 0], ["Mn", "6c", 0.1294, 0.8706, 0.2267], ["Mn", "6c", 0.4593, 0.5407, 0.4995], ["B", "6c", 0.1834, 0.8166, 0.7654]], "relaxed_in": "r²SCAN", "starting_structure": "a guess, made by putting other elements into another crystal's structure, and relaxing or resizing it with learned potentials"}, "ground_state": {"method": "r²SCAN", "program": "dft", "energy_above_hull_meV_per_atom": 105}, "notes_on_the_results": {"notes": ["By their coarse meshes of k-points, the list's energies can be several meV off.", "The polarisation is averaged over about 0.1 eV, and is negative since it favours the minority spin.", "Spins are opposed in all of the Mn3–Mn3 pairs at 2.45 Å and in half of the Mn2–Mn3 pairs at 2.58 Å.", "This is the lowest state found from 89 collinear starts. The list's distances and energies, per Mn, are from rougher runs with fewer k-points, on one structure close to the final one. With the two compared states relaxed and with the full k-points, this state lies 69 meV per Mn below parallel spins. The list leaves out further states, from −34 up.", "In its magnetic order, a distortion shifts atoms by up to 0.06 Å, which is averaged out in the structure that is given."]}}